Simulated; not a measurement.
{"property": "local vibrational modes of a defect", "host": "cubic BN", "formula": "BN", "defect": "an interstitial N", "symbol": "N_i", "charge": "0", "space_group_of_the_host": "F-43m", "series": ["Local modes of an interstitial atom in cubic BN", "Local modes of N_i in cubic BN, by charge", "Local modes of N_i(0) across hosts"], "method": "Every value is calculated by DFT, and not measured, in the plane-wave PAW program VASP 6.6.1, and is in the meta-GGA r²SCAN unless it's under another method's name. The cell has 96 sites, on the lattice of r²SCAN in our DFT code, with one mean-value k-point, a cutoff of 500 eV and the PAW files B_GW and N_GW_new. Each run began with a rough one in PBEsol. The form and spin that it starts from were the lowest at this charge in HSE06, in a search of many sites, shapes and spins in our DFT code, in which this charge is stable for some Fermi levels. That leaves out states whose carrier spreads into the host's bands. Such a search misses a lower form in about 4% of cases. r²SCAN relaxed that start, and moved the light atom (N#1) by ±0.02 Å along three axes. The other force constants began as the perfect supercell's in r²SCAN, with guessed springs for new bonds. Those that a local mode needs were then calculated, by further moves along it, until at least 95% of it lay along calculated moves. That analysis is by our own code. To compare methods, the screened hybrid HSE06 and the GGAs PBEsol and RPBE were each set to relax the defect in that cell, and to move it there along the highest of those modes, up to three (only the highest of a degenerate set), allowing for a small change in their shape. All keep that one lattice. Each method's own would change its values. There is no dispersion term, spin–orbit coupling, temperature or zero-point expansion of the lattice.", "lab_check": "For modes of heavier atoms, r²SCAN passed a check against 45 measured lines in semiconductors, with none in an oxide. It found no mode for one. Its harmonic values of the rest were 2.0% off on average and 9% at worst, and its changes between defects in one host were 8% off, with the right sign in 269 of the 270 that were over 3%. HSE06 was about 2% off, and PBEsol and RPBE 3 to 4% too low. Over both H and heavier atoms, 45 isotope shifts were 4.6% off. Most of the measured lines were read in abstracts, reviews and tables, and no mode in a gap of the host's bands was among them.", "known_error": "In 95 defects in oxides, nitrides and other crystals with wide gaps, a cell of about twice this size changed local modes by 0.5% on average and 2.6% at most, but for one that relaxed otherwise. A 2×2×2 k-mesh changed those of about 120 defects by 0.2% on average and 3% at most. Harder PAW files at 950 eV changed 115 defects' modes by 0.5% on average and 7% at most. Moving every atom changed three defects' by at most 0.2%. A mode near a band's edge can count as local in one cell and not in another, and one can be missed if it's weakly localised, above all in a gap, or if it lies mostly on a displaced neighbour. Under 1,000 cm⁻¹ HSE06's values, which come from its forces, are now and then rough. ", "definitions": "A local mode here lies outside the perfect crystal's phonon bands (over 1% above their top, or in a gap and 2.5% clear of them), and has at least 30% of its kinetic energy on the light atoms and their neighbours. The defect's other atoms may have modes of their own, which are given apart, and only where they were calculated and lie over 2% above the bands. The point group is that of the atoms within about 3 Å of the defect, to 0.05 Å. Modes that it makes degenerate are given as one, at their mean, since the cell's shape and its k-points can split them, and can lower the point group too. Wavenumbers are harmonic unless they're called anharmonic, and are for each element's commonest isotope. Whether a mode shows in infrared absorption or Raman scattering isn't calculated. A light atom's force constants and own wavenumbers are with every other atom held, along its three principal axes, and aren't lines of a spectrum. Its quartiles are those of the wavenumbers among which its kinetic energy along that axis is shared once all atoms move. Inside the host's bands these are rough, since they rest mostly on the perfect crystal's force constants, and are no sharp lines. A small v is a vacancy.", "notes": ["It probably has at least one mode outside the host's bands that wasn't calculated, and so isn't listed."], "structure_in_r²SCAN": {"shape": "One N lies 0.63 Å from a 4-fold site of N, with 1 N at 1.27 Å and 2 B at 1.43 Å. Of the host's other atoms, these have drawn apart: B–N from 1.56 to 2.21 Å and B–N from 1.56 to 2.21 Å.", "point_group": "D2, but within 0.15 Å of D2d", "atoms_Å": {"N#1": "0.000 0.000 0.000", "N#2": "1.268 -0.002 -0.005", "B#3": "-0.481 -0.989 -0.919", "B#4": "-0.482 0.992 0.915"}, "largest_force_left_eV/Å": 0.006}, "electrons_in_r²SCAN": {"net_spin_μB": 1, "moments_in_the_atoms'_spheres_μB": {"N#1": 0.31, "N#2": 0.32}, "least_gap_within_one_spin_at_the_k_point_eV": 0.93, "energies_of_other_net_spins_above_it_unrelaxed_eV": {"3 μB": 4.38}}, "top_of_the_host's_phonon_bands_in_r²SCAN": "1312 cm⁻¹, from the force constants of a perfect cell of 216 sites. Those lack the long-range field of the longest longitudinal optical waves, which may lie higher, or in a gap. Without that field a gap among the optical bands can also close, and a mode in it then isn't listed.", "local_modes": [{"r²SCAN_wavenumber_cm⁻¹": 1712, "degeneracy": 1, "lies": "30% above the host's phonon bands", "motion": "It mainly stretches N#2–N#1.", "shares_of_its_kinetic_energy": {"N#1": 0.49, "N#2": 0.49}, "moves_for_a_longest_of_1": {"N#1": "-1.00 0.00 0.00", "N#2": "1.00 0.00 0.00", "B#3": "-0.01 0.03 0.05", "B#4": "-0.01 -0.03 -0.06"}, "changes_of_bonds_with_those_moves": {"N#1–N#2": 2.0, "N#1–B#4": -0.4, "N#1–B#3": -0.39}, "direction_of_N#1's_move": "0° from a ⟨100⟩ direction", "isotopes_in_r²SCAN": [{"change": "¹⁵N in place of ¹⁴N at N#1", "wavenumber_cm⁻¹": 1684, "shift_cm⁻¹": -28.1}, {"change": "¹⁵N in place of ¹⁴N at N#2", "wavenumber_cm⁻¹": 1684, "shift_cm⁻¹": -28.0}], "by_method_cm⁻¹": {"r²SCAN": 1712, "HSE06": 1763, "PBEsol": 1686, "RPBE": 1683}, "methods'_range_as_%_of_their_mean": 4.7}, {"r²SCAN_wavenumber_cm⁻¹": 1372, "degeneracy": 1, "lies": "5% above the host's phonon bands, but so near them that the longest longitudinal optical waves, which the cell lacks, may reach it", "shares_of_its_kinetic_energy": {"N#1": 0.44, "B#3": 0.23, "B#4": 0.23}, "moves_for_a_longest_of_1": {"N#1": "0.00 0.77 0.64", "N#2": "0.00 0.00 0.06", "B#3": "-0.26 -0.63 -0.46", "B#4": "0.25 -0.63 -0.45"}, "changes_of_bonds_with_those_moves": {"N#1–B#4": -1.74, "N#1–B#3": 1.76}, "direction_of_N#1's_move": "5° from a ⟨110⟩ direction", "isotopes_in_r²SCAN": [{"change": "¹⁵N in place of ¹⁴N at N#1", "wavenumber_cm⁻¹": 1353, "shift_cm⁻¹": -19.6}], "by_method_cm⁻¹": {"r²SCAN": 1372, "HSE06": 1383, "PBEsol": 1364, "RPBE": 1367}, "methods'_range_as_%_of_their_mean": 1.4}], "light_atoms_in_r²SCAN": [{"atom": "N#1", "neighbours_Å": {"N#2": 1.268, "B#4": 1.433, "B#3": 1.433}, "principal_axes": [{"axis": "-1.00 0.00 0.00", "force_constant_eV/Å²": 87.7, "own_wavenumber_cm⁻¹": 1305, "quartiles_cm⁻¹": [570, 1240, 1710]}, {"axis": "0.00 0.78 0.62", "force_constant_eV/Å²": 56.8, "own_wavenumber_cm⁻¹": 1050, "quartiles_cm⁻¹": [550, 1120, 1370]}, {"axis": "0.00 -0.62 0.78", "force_constant_eV/Å²": 14.3, "own_wavenumber_cm⁻¹": 528, "quartiles_cm⁻¹": [390, 440, 530]}]}], "bonds_by_method_Å": {"N#1–N#2": {"r²SCAN": 1.268, "HSE06": 1.262, "PBEsol": 1.273, "RPBE": 1.275}}, "host_crystal": {"primitive_cell_Å": ["1.8049 -1.8049 0.0000", "-1.8049 0.0000 -1.8049", "1.8049 1.8049 0.0000"], "supercell_matrices": {"96 sites": [[2, -2, 0], [4, 3, 3], [-2, 1, 3]]}}, "run_times": ["r²SCAN relaxation, force constants and local modes, in VASP, in the small cell (97 atoms): 1,440 s on 16 vCPUs (Intel Xeon).", "HSE06 relaxation and displacements, in VASP, in the small cell (97 atoms): 1,343 s on 32 vCPUs (Intel Xeon).", "PBEsol relaxation and displacements, in VASP, in the small cell (97 atoms): 384 s on 16 vCPUs (AMD EPYC).", "RPBE relaxation and displacements, in VASP, in the small cell (97 atoms): 309 s on 16 vCPUs (Intel Xeon).", "r²SCAN single point at another spin, in VASP, in the small cell (97 atoms): 92 s on 16 vCPUs (AMD EPYC)."]}